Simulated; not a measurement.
{"formula": "Ta3AsSe3", "space_group": "P6_3/m", "property": "plasma frequency and Fermi velocity", "method": {"name": "r²SCAN", "program": "The DFT code and BoltzTraP2 26.3.1", "known_error": "In our tests on 28 metals, its plasma frequencies missed the measured ones by 13% in the median and were mostly too high, most of all in the magnets Fe and FeSn, at 1.7 and 2.6 times the measured."}, "notes": ["BoltzTraP2 interpolated the bands from 580 irreducible k-points. The sums over the Fermi surface are at 300 K, without spin–orbit coupling. The plasma frequency is Drude's, unscreened. All electrons are taken to have one mean free path λ, which isn't calculated. Correlations that make electrons heavier are left out."], "values": {"plasma_frequency_eV": 1.62, "rms_fermi_velocity_1e5_m_per_s": 2.58, "resistivity_times_mean_free_path_1e-16_ohm_m2": 52.1, "lowest_plasma_frequency_eV": 1.22, "highest_plasma_frequency_eV": 2.21, "resistivity_times_mean_free_path_along_best_axis_1e-16_ohm_m2": 28.5, "resistivity_times_mean_free_path_along_worst_axis_1e-16_ohm_m2": 89.0}, "structure": {"cell": {"a": 10.011, "c": 3.453}, "sites": [["Ta", "6h", 0.4939, 0.116, 0.25], ["As", "2c", "1/3", "2/3", 0.25], ["Se", "6h", 0.3382, 0.2815, 0.25]], "relaxed_in": "r²SCAN", "starting_structure": "a guess, made by putting other elements into another crystal's structure, and relaxing or resizing it with learned potentials"}, "ground_state": {"method": "r²SCAN", "program": "dft", "energy_above_hull_meV_per_atom": 0, "magnetic_order": "none"}, "notes_on_the_results": {"notes": ["The plasma frequency is 1.22 eV in the ab plane and 2.21 along c, with a root mean square of 1.62. On their own k-mesh, these sums have 0.32 states per eV and atom at the Fermi level.", "The resistivity times λ is 89.0 × 10⁻¹⁶ Ω m² in the ab plane and 28.5 along c, with a harmonic mean of 52.1."]}, "run_times": {"this_property": ["r²SCAN single point with band energies, 7 runs (14 atoms, 192 k-points): from 10 s (bands at 40 k-points) to 59 s (bands at 320 k-points) on 16 vCPUs (AMD EPYC), summing to 3.0 min.", "BoltzTraP2, band interpolation and Boltzmann transport, 4 runs (14 atoms, 6 bands): from 2 s (40 irreducible k-points) to 5 s (580 irreducible k-points) on 4 vCPUs (AMD EPYC), summing to 12 s.", "Together these used 49 vCPU-minutes."]}}